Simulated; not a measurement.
{"material": "Fm-3m Cs₂TeCl₆(100) on Cmce Bi₂TeO₆(010)", "family": "junctions of semiconductors and insulators", "design": {"substrate": "Bi2TeO6", "film": "Cs2TeCl6", "fit": 1}, "method": "One abrupt interface between two stoichiometric slabs in vacuum, at 0 K, with the film strained to the substrate. Indices are on the axes of each space group's standard setting. Each crystal was relaxed beforehand in r²SCAN+rVV10 in VASP. The learned potential PET-MAD ranked its faces and endings, and with D3 chose the arrangement, and but for magnetic metals and some other magnets set the film's thinning and inner displacements and each slab's far face, which DFT holds as they are. r²SCAN+rVV10 in our DFT code (PAW, 480 eV, dipole correction) relaxed up to 6 Å on each side of the interface, and the same atoms of each slab alone, for up to three pairs of endings. The values are those of the pair with the highest work of separation less the cost of its two cuts, which is the potential's less what the bare slabs gain in DFT. Band edges are those of the unstrained bulk crystals in HSE06, plus any spin–orbit shift from r²SCAN in VASP, lined up by the atoms' potentials in each slab's middle, and followed to the interface along any field there.", "check_against_measurements": {"summary": "The valence offsets were compared with published measurements on 103 pairs, whatever face was measured, and the conduction offsets on 40, many of them derived from measured gaps. They were 0.91 and 0.93 eV off (root mean square). Half of the valence offsets were within 0.38 eV, but 19 missed by over 1 eV, and the worst by 3.9 eV. Sorted afterwards, those with a face that is said to be made neutral by a partly filled plane, or with a warning of a field, did no better than predicting no change, and those with a gap of over 6 eV were about 1.2 eV off. The work and the dipole are unchecked. About a fifth of the library was added after this comparison: most of its magnets, ordered alloys and semimetals, every crystal of over 24 atoms, and those with Pr, Nd or a noble gas.", "properties": {"valence offset": {"bar": "missed, with a mean error in a change of 0.92 eV, against a bar of 0.35 and 1.76 for predicting no change", "least_change_taken_as_resolved": "0.95 eV"}, "conduction offset": {"bar": "missed, with a mean error in a change of 0.70 eV, against a bar of 0.35 and 1.42 for predicting no change", "least_change_taken_as_resolved": "0.95 eV"}}}, "known_limit": "Our DFT code often warns that a k-mesh, which is shifted off Γ, lacks the crystal's symmetry. For 107 bulk crystals with that warning, the HSE06 gaps were within 0.1 eV of VASP's. Its effect on the slabs is untested.", "warnings": ["Nothing tests how far the two crystals would react in time, or whether this interface could be grown. Other faces, endings or oxygen contents can give very different values."], "caution": "Some of these results are doubtful; see the notes after them.", "substrate": {"formula": "Bi2TeO6", "space_group": "Cmce", "lattice_lengths_A": [5.362, 16.491, 5.373], "face": "(010)", "cells_in_the_ending": 1, "outer_planes_before_relaxing": "O₂, Bi₂ at 1.3 Å, O₂ at 2.3 Å (the cut goes through a plane of O₄, and leaves it partly filled, with O₂)", "on_the_relaxed_bare_face": "each element's outermost atom lies at a depth of 0.0 Å for O, 0.8 Å for Bi and 4.2 Å for Te", "hse06_gap_eV": 2.97, "r2scan_rvv10_gap_without_spin_orbit_coupling_eV": 2.15, "spin_orbit_coupling_included": true, "bare_ionisation_energy_eV": 7.37, "bare_electron_affinity_eV": 4.4}, "film": {"formula": "Cs2TeCl6", "space_group": "Fm-3m", "lattice_lengths_A": [10.383, 10.383, 10.383], "face": "(100)", "cells_in_the_ending": 1, "outer_planes_before_relaxing": "CsCl, TeCl₄ at 2.6 Å (the cut goes through a plane of Cs₂Cl₂, and leaves it partly filled, with CsCl)", "on_the_relaxed_bare_face": "each element's outermost atom lies at a depth of 0.0 Å for Cl, 0.4 Å for Cs and 2.6 Å for Te", "note": "The lattice lengths are the unstrained crystal's, and the bare levels the strained film's.", "hse06_gap_eV": 3.19, "r2scan_rvv10_gap_without_spin_orbit_coupling_eV": 2.78, "spin_orbit_coupling_included": true, "bare_ionisation_energy_eV": 5.7, "bare_electron_affinity_eV": 2.51}, "fit": "1 cell of Cs₂TeCl₆(100) on 2 of Bi₂TeO₆(010), with [01-1] along [10-1], in 57.6 Å² and 144 atoms; the film is strained by +3.5% and +3.3% in the plane and −2.9% along its normal", "values": {"valence_offset_eV": 0.1, "conduction_offset_eV": 0.32, "work_of_separation_J_per_m2": 0.33, "shortest_distance_across_A": 2.86, "interface_dipole_eV": -1.57, "alignment": "between types I and II, as the two valence edges are nearly level"}, "standard_errors": {}, "definitions": {"valence_offset_eV": "The film's valence edge less the substrate's.", "conduction_offset_eV": "The film's conduction edge less the substrate's.", "work_of_separation_J_per_m2": "The energy to part the interface into two relaxed slabs, with the film still strained.", "shortest_distance_across_A": "The shortest distance between an atom of the substrate and one of the film.", "interface_dipole_eV": "How far joining raises the film's levels against the substrate's, from where a common vacuum level puts them."}, "search": ["the learned potential PET-MAD, with D3's dispersion, relaxed 32 placings, and has a work of separation of 0.33 J/m² for this one", "Bi₂TeO₆ ends, before relaxing and in one cell of its face, in O₂, Bi₂ at 1.3 Å, O₂ at 2.3 Å (the cut goes through a plane of O₄, and leaves it partly filled, with O₂)", "Cs₂TeCl₆ ends, before relaxing and in one cell of its face, in CsCl, TeCl₄ at 2.6 Å (the cut goes through a plane of Cs₂Cl₂, and leaves it partly filled, with CsCl)"], "other_endings": [], "bonding": "shortest distance across 2.86 Å (Cs–O, the film's atom first); contacts within 1.17 times their covalent radii and 0.7 Å of both atoms' shortest: Cs–O 3.5 per nm² at 2.86–3.03 Å", "structure": {"cell_A": [[5.362, 5.373, 0.0], [-5.362, 5.373, 0.0], [0.0, 0.0, 60.48]], "symbols": "O O Bi Bi O O O O Te Te O O O O Bi Bi O O O O Bi Bi O O O O Te Te O O O O Bi Bi O O O O Bi Bi O O O O Te Te O O O O Bi Bi O O O O Bi Bi O O O O Te Te O O O O Bi Bi O O O O Bi Bi O O O O Te Te O O O O Bi Bi O O O O Bi Bi O O O O Te Te O O O O Bi Bi O O Cs Cl Te Cl Cl Cl Cl Cl Cs Cs Cl Te Cl Cl Cl Cl Cl Cs Cs Cl Te Cl Cl Cl Cl Cl Cs Cs Cl Te Cl Cl Cl Cl Cl Cs", "substrate_atoms": 108, "positions_from_the_learned_potential_A": [[-1.41, 7.09, 6.6], [-4.09, 6.35, 6.6], [-2.46, 5.68, 7.65], [0.22, 2.38, 7.66], [-2.83, 7.49, 8.92], [-0.15, 5.94, 8.92], [-1.14, 9.15, 10.24], [1.54, 4.29, 10.24], [2.64, 2.68, 10.73], [-0.04, 5.38, 10.73], [1.06, 1.59, 11.19], [-1.62, 6.47, 11.2], [2.68, 3.08, 12.57], [-0.0, 10.35, 12.57], [2.68, 5.32, 13.58], [-0.0, 8.11, 13.58], [1.34, 4.03, 14.85], [4.02, 4.03, 14.85], [-4.02, 6.72, 14.89], [-1.34, 6.72, 14.89], [0.0, 0.05, 16.16], [-2.68, 8.01, 16.16], [-0.0, 7.67, 17.17], [-2.68, 5.77, 17.17], [1.34, 4.03, 18.55], [-1.34, 9.4, 18.55], [-0.0, 8.06, 18.99], [-2.68, 5.37, 18.99], [-1.34, 6.72, 19.43], [1.34, 1.34, 19.43], [-0.0, 8.45, 20.81], [2.68, 4.98, 20.81], [-0.0, 10.69, 21.83], [2.68, 2.74, 21.83], [4.02, 4.03, 23.1], [1.34, 4.03, 23.1], [-1.34, 6.72, 23.13], [-4.02, 6.72, 23.13], [-2.68, 5.43, 24.4], [0.0, 2.63, 24.4], [-2.68, 7.67, 25.42], [-0.0, 5.77, 25.42], [-1.07, 9.16, 26.8], [1.6, 4.28, 26.8], [-2.62, 8.06, 27.24], [-5.33, 5.39, 27.28], [1.13, 1.64, 27.69], [-1.57, 6.44, 27.7], [2.68, 3.23, 29.05], [0.1, 4.95, 29.11], [3.84, 4.0, 30.73], [1.28, 7.27, 30.72], [1.83, 3.66, 31.48], [-0.79, 7.42, 30.93], [-1.41, 1.72, 6.6], [1.27, 6.35, 6.6], [2.91, 5.68, 7.65], [0.22, 7.75, 7.66], [2.53, 7.49, 8.92], [-0.15, 0.56, 8.92], [-1.14, 3.77, 10.24], [-3.82, 4.29, 10.24], [2.64, 8.05, 10.73], [5.32, 5.38, 10.73], [1.06, 6.96, 11.19], [3.74, 6.47, 11.2], [-2.68, 3.08, 12.57], [-0.0, 4.98, 12.57], [-2.68, 5.32, 13.58], [-0.0, 2.74, 13.58], [1.34, 9.4, 14.85], [-1.34, 4.03, 14.85], [1.34, 6.72, 14.89], [-1.34, 1.34, 14.89], [0.0, 5.43, 16.16], [2.68, 8.01, 16.16], [-0.0, 2.29, 17.17], [2.68, 5.77, 17.17], [-4.02, 4.03, 18.55], [-1.34, 4.03, 18.55], [-0.0, 2.69, 18.99], [2.68, 5.37, 18.99], [4.02, 6.72, 19.43], [1.34, 6.72, 19.43], [-0.0, 3.08, 20.81], [-2.68, 4.98, 20.81], [-0.0, 5.32, 21.83], [-2.68, 2.74, 21.83], [-1.34, 4.03, 23.1], [1.34, 9.4, 23.1], [-1.34, 1.34, 23.13], [1.34, 6.72, 23.13], [2.68, 5.43, 24.4], [0.0, 8.01, 24.4], [2.68, 7.67, 25.42], [-0.0, 0.39, 25.42], [-1.05, 3.78, 26.88], [-3.72, 4.29, 26.83], [-2.64, 2.69, 27.25], [0.05, 5.39, 27.26], [1.11, 7.01, 27.76], [3.79, 6.48, 27.7], [-2.56, 3.14, 29.11], [0.12, 10.27, 29.07], [-2.6, 5.03, 30.28], [0.35, 3.05, 30.15], [1.3, 9.25, 31.32], [-1.13, 4.01, 31.34], [0.02, 9.47, 53.46], [-2.67, 6.79, 53.88], [-2.66, 6.78, 51.3], [2.74, 3.97, 51.24], [-2.7, 4.22, 51.24], [0.13, 1.38, 51.24], [-0.1, 6.81, 51.24], [-2.66, 6.78, 48.76], [0.02, 4.1, 48.77], [0.02, 9.47, 48.67], [2.69, 6.78, 48.74], [2.7, 6.78, 46.18], [-2.62, 3.98, 46.18], [2.66, 4.22, 46.18], [0.14, 6.82, 46.18], [-0.1, 1.37, 46.18], [2.7, 6.78, 43.64], [0.02, 9.47, 43.66], [0.02, 4.1, 43.66], [-2.66, 6.78, 43.68], [-2.66, 6.78, 41.14], [2.74, 3.98, 41.14], [-2.7, 4.22, 41.14], [0.14, 1.45, 41.14], [-0.1, 6.75, 41.14], [-2.67, 6.77, 38.59], [0.01, 4.1, 38.65], [0.03, 9.49, 38.56], [2.71, 6.81, 38.5], [2.68, 6.78, 36.04], [-2.66, 3.94, 36.15], [2.7, 4.24, 36.23], [0.15, 6.79, 36.18], [-0.13, 1.4, 36.13], [2.58, 6.62, 33.26], [0.08, 4.11, 33.93]], "relaxed_positions_A": [[-1.41, 7.09, 6.6], [-4.09, 6.35, 6.6], [-2.46, 5.68, 7.65], [0.22, 2.38, 7.66], [-2.83, 7.49, 8.92], [-0.15, 5.94, 8.92], [-1.14, 9.15, 10.24], [1.54, 4.29, 10.24], [2.64, 2.68, 10.73], [-0.04, 5.38, 10.73], [1.06, 1.59, 11.19], [-1.62, 6.47, 11.2], [2.68, 3.08, 12.57], [0.0, 10.35, 12.57], [2.68, 5.32, 13.58], [0.0, 8.11, 13.58], [1.34, 4.03, 14.85], [4.02, 4.03, 14.85], [-4.02, 6.72, 14.89], [-1.34, 6.72, 14.89], [0.0, 0.05, 16.16], [-2.68, 8.01, 16.16], [0.0, 7.67, 17.17], [-2.68, 5.77, 17.17], [1.34, 4.03, 18.55], [-1.34, 9.4, 18.55], [0.0, 8.06, 18.99], [-2.68, 5.37, 18.99], [-1.34, 6.72, 19.43], [1.34, 1.34, 19.43], [0.0, 8.45, 20.81], [2.68, 4.98, 20.81], [0.0, 10.69, 21.83], [2.68, 2.74, 21.83], [4.02, 4.03, 23.1], [1.34, 4.03, 23.1], [-1.34, 6.72, 23.13], [-4.02, 6.72, 23.13], [-2.68, 5.43, 24.4], [0.0, 2.63, 24.4], [-2.68, 7.67, 25.42], [0.0, 5.77, 25.42], [-1.08, 9.17, 26.8], [1.59, 4.27, 26.8], [-2.62, 8.06, 27.23], [-5.34, 5.39, 27.27], [1.14, 1.63, 27.65], [-1.56, 6.45, 27.67], [2.68, 3.22, 29.03], [0.1, 4.96, 29.09], [3.84, 3.99, 30.71], [1.27, 7.25, 30.69], [1.82, 3.67, 31.46], [-0.79, 7.41, 30.9], [-1.41, 1.72, 6.6], [1.27, 6.35, 6.6], [2.91, 5.68, 7.65], [0.22, 7.75, 7.66], [2.53, 7.49, 8.92], [-0.15, 0.56, 8.92], [-1.14, 3.77, 10.24], [-3.82, 4.29, 10.24], [2.64, 8.05, 10.73], [5.32, 5.38, 10.73], [1.06, 6.96, 11.19], [3.74, 6.47, 11.2], [-2.68, 3.08, 12.57], [0.0, 4.98, 12.57], [-2.68, 5.32, 13.58], [0.0, 2.74, 13.58], [1.34, 9.4, 14.85], [-1.34, 4.03, 14.85], [1.34, 6.72, 14.89], [-1.34, 1.34, 14.89], [0.0, 5.43, 16.16], [2.68, 8.01, 16.16], [0.0, 2.29, 17.17], [2.68, 5.77, 17.17], [-4.02, 4.03, 18.55], [-1.34, 4.03, 18.55], [0.0, 2.69, 18.99], [2.68, 5.37, 18.99], [4.02, 6.72, 19.43], [1.34, 6.72, 19.43], [0.0, 3.08, 20.81], [-2.68, 4.98, 20.81], [0.0, 5.32, 21.83], [-2.68, 2.74, 21.83], [-1.34, 4.03, 23.1], [1.34, 9.4, 23.1], [-1.34, 1.34, 23.13], [1.34, 6.72, 23.13], [2.68, 5.43, 24.4], [0.0, 8.01, 24.4], [2.68, 7.67, 25.42], [0.0, 0.39, 25.42], [-1.07, 3.79, 26.87], [-3.74, 4.27, 26.82], [-2.65, 2.69, 27.24], [0.05, 5.39, 27.25], [1.12, 7.0, 27.74], [3.8, 6.49, 27.67], [-2.58, 3.13, 29.09], [0.12, 10.29, 29.05], [-2.61, 4.99, 30.28], [0.36, 3.05, 30.13], [1.3, 9.22, 31.31], [-1.13, 4.0, 31.32], [0.01, 9.47, 53.4], [-2.67, 6.79, 53.82], [-2.67, 6.78, 51.24], [2.73, 3.97, 51.18], [-2.71, 4.22, 51.18], [0.13, 1.38, 51.18], [-0.11, 6.81, 51.18], [-2.67, 6.78, 48.7], [0.01, 4.1, 48.71], [0.01, 9.47, 48.61], [2.69, 6.78, 48.68], [2.69, 6.78, 46.12], [-2.63, 3.98, 46.12], [2.65, 4.22, 46.12], [0.13, 6.82, 46.12], [-0.1, 1.37, 46.12], [2.7, 6.78, 43.58], [0.01, 9.48, 43.6], [0.01, 4.1, 43.6], [-2.67, 6.79, 43.62], [-2.67, 6.78, 41.08], [2.73, 3.98, 41.08], [-2.71, 4.22, 41.08], [0.13, 1.45, 41.08], [-0.1, 6.75, 41.08], [-2.67, 6.78, 38.55], [0.0, 4.09, 38.59], [0.02, 9.48, 38.53], [2.7, 6.81, 38.5], [2.68, 6.78, 36.05], [-2.68, 3.95, 36.13], [2.7, 4.24, 36.21], [0.14, 6.78, 36.18], [-0.14, 1.4, 36.13], [2.58, 6.63, 33.27], [0.08, 4.11, 33.91]], "largest_force_eV_per_A": 0.043}, "notes_on_the_results": {"warnings": ["Bi₂TeO₆'s bare levels, and so the dipole, are those of its partly filled plane, and may be far from a real surface's. So may the line-up, where the crystals hardly bond.", "Cs₂TeCl₆'s bare levels, and so the dipole, are those of its partly filled plane, and may be far from a real surface's. So may the line-up, where the crystals hardly bond.", "The joined cell has rearranged, moving an atom of O in Bi₂TeO₆ by 2.1 Å, and another search could end elsewhere.", "Alone, the slab of Bi₂TeO₆ has rearranged, moving an atom of O by 2.2 Å, much as in the joined cell. Its bare levels are that slab's, and the work is measured against it."]}, "run_times": ["structure search with the learned potential PET-MAD and D3 (144 atoms): 747 s on 16 vCPUs (AMD EPYC).", "r²SCAN+rVV10 potentials and edges of a bulk crystal in our DFT code, 2 runs (9 to 18 atoms): 7 to 8 s each on 16 vCPUs (AMD EPYC).", "HSE06 band edges of a bulk crystal in our DFT code, 2 runs (9 to 18 atoms): 10 to 26 s each on 16 vCPUs (AMD EPYC, Intel Xeon).", "r²SCAN+rVV10 relaxation of a slab in our DFT code, 3 runs (36 to 144 atoms): 22 to 182 s each on 16 vCPUs (AMD EPYC).", "r²SCAN+rVV10 single point of a slab in our DFT code, 3 runs (36 to 144 atoms): 22 to 202 s each on 16 vCPUs (AMD EPYC)."]}